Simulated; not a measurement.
{"property": "local vibrational modes of a defect", "host": "cubic BN", "formula": "BN", "defect": "C on a site of N paired with S on a site of N", "symbol": "C_N–S_N", "charge": "0", "space_group_of_the_host": "F-43m", "series": ["Local modes of C on a site of N paired with another defect, in cubic BN", "Local modes of C_N–S_N in cubic BN, by charge", "Local modes of C_N–S_N(0) across hosts"], "method": "Every value is calculated by DFT, and not measured, in the plane-wave PAW program VASP 6.6.1, and is in the meta-GGA r²SCAN unless it's under another method's name. The cell has 96 sites, on the lattice of r²SCAN in our DFT code, with one mean-value k-point, a cutoff of 500 eV and the PAW files B_GW, C_GW_new, N_GW_new and S_GW. Each run began with a rough one in PBEsol. The form and spin that it starts from were the lowest at this charge in HSE06, in a search of many sites, shapes and spins in our DFT code, on an earlier build, in which this charge is stable for some Fermi levels. That leaves out states whose carrier spreads into the host's bands. Such a search misses a lower form in about 4% of cases. r²SCAN relaxed that start, and moved the light atom (C#1) by ±0.02 Å along three axes. The other force constants began as the perfect supercell's in r²SCAN, with guessed springs for new bonds. Those that a local mode needs were then calculated, by further moves along it, until at least 95% of it lay along calculated moves. That analysis is by our own code. To compare methods, the screened hybrid HSE06 and the GGAs PBEsol and RPBE were each set to relax the defect in that cell, and to move one light atom there along its stiffest axis. All keep that one lattice. Each method's own would change its values. There is no dispersion term, spin–orbit coupling, temperature or zero-point expansion of the lattice.", "lab_check": "For modes of heavier atoms, r²SCAN passed a check against 45 measured lines in semiconductors, with none in an oxide. It found no mode for one. Its harmonic values of the rest were 2.0% off on average and 9% at worst, and its changes between defects in one host were 8% off, with the right sign in 269 of the 270 that were over 3%. HSE06 was about 2% off, and PBEsol and RPBE 3 to 4% too low. Over both H and heavier atoms, 45 isotope shifts were 4.6% off. Most of the measured lines were read in abstracts, reviews and tables, and no mode in a gap of the host's bands was among them.", "known_error": "In 95 defects in oxides, nitrides and other crystals with wide gaps, a cell of about twice this size changed local modes by 0.5% on average and 2.6% at most, but for one that relaxed otherwise. A 2×2×2 k-mesh changed those of about 120 defects by 0.2% on average and 3% at most. Harder PAW files at 950 eV changed 115 defects' modes by 0.5% on average and 7% at most. Moving every atom changed three defects' by at most 0.2%. A mode near a band's edge can count as local in one cell and not in another, and one can be missed if it's weakly localised, above all in a gap, or if it lies mostly on a displaced neighbour. Under 1,000 cm⁻¹ HSE06's values, which come from its forces, are now and then rough. ", "definitions": "A local mode here lies outside the perfect crystal's phonon bands (over 1% above their top, or in a gap and 2.5% clear of them), and has at least 30% of its kinetic energy on the light atoms and their neighbours. The defect's other atoms may have modes of their own, which are given apart, and only where they were calculated and lie over 2% above the bands. The point group is that of the atoms within about 3 Å of the defect, to 0.05 Å. Modes that it makes degenerate are given as one, at their mean, since the cell's shape and its k-points can split them, and can lower the point group too. Wavenumbers are harmonic unless they're called anharmonic, and are for each element's commonest isotope. Whether a mode shows in infrared absorption or Raman scattering isn't calculated. A light atom's force constants and own wavenumbers are with every other atom held, along its three principal axes, and aren't lines of a spectrum. Its quartiles are those of the wavenumbers among which its kinetic energy along that axis is shared once all atoms move. Inside the host's bands these are rough, since they rest mostly on the perfect crystal's force constants, and are no sharp lines. A small v is a vacancy.", "structure_in_r²SCAN": {"shape": "One S lies on a 4-fold site of N, with 4 B at 1.77 to 1.78 Å. One C lies on a 4-fold site of N, with 4 B at 1.54 to 1.56 Å. Those two atoms are 2.57 Å apart.", "point_group": "Cs", "atoms_Å": {"C#1": "0.000 0.000 0.000", "B#2": "-1.043 -0.797 -0.797", "B#3": "-0.902 0.890 0.887", "B#4": "0.890 -0.918 0.891", "B#5": "0.893 0.890 -0.919", "S#6": "-0.014 -1.822 -1.819"}, "largest_force_left_eV/Å": 0.009}, "electrons_in_r²SCAN": {"net_spin_μB": 0, "least_gap_within_one_spin_at_the_k_point_eV": 5.26, "energies_of_other_net_spins_above_it_unrelaxed_eV": {"2 μB": 5.27}}, "top_of_the_host's_phonon_bands_in_r²SCAN": "1312 cm⁻¹, from the force constants of a perfect cell of 216 sites. Those lack the long-range field of the longest longitudinal optical waves, which may lie higher, or in a gap. Without that field a gap among the optical bands can also close, and a mode in it then isn't listed.", "local_modes": "In r²SCAN none was found about C#1, whose motion is shared among the host's own modes, or only weakly localised.", "light_atoms_in_r²SCAN": [{"atom": "C#1", "neighbours_Å": {"B#2": 1.536, "B#3": 1.547, "B#4": 1.559, "B#5": 1.56}, "principal_axes": [{"axis": "-0.88 -0.31 -0.37", "force_constant_eV/Å²": 47.2, "own_wavenumber_cm⁻¹": 1035, "quartiles_cm⁻¹": [690, 1180, 1240]}, {"axis": "-0.01 -0.76 0.65", "force_constant_eV/Å²": 44.4, "own_wavenumber_cm⁻¹": 1003, "quartiles_cm⁻¹": [700, 1110, 1170]}, {"axis": "-0.48 0.58 0.66", "force_constant_eV/Å²": 43.7, "own_wavenumber_cm⁻¹": 996, "quartiles_cm⁻¹": [700, 1110, 1180]}]}], "own_wavenumber_of_C#1_along_its_stiffest_axis": {"by_method_cm⁻¹": {"r²SCAN": 1035, "HSE06": 1038, "PBEsol": 1015, "RPBE": 1024}, "methods'_range_as_%_of_their_mean": 2.2}, "bonds_by_method_Å": {"mean from C#1 to B#2, B#3, B#4 and B#5": {"r²SCAN": 1.55, "HSE06": 1.554, "PBEsol": 1.554, "RPBE": 1.552}}, "host_crystal": {"primitive_cell_Å": ["1.8049 -1.8049 0.0000", "-1.8049 0.0000 -1.8049", "1.8049 1.8049 0.0000"], "supercell_matrices": {"96 sites": [[2, -2, 0], [4, 3, 3], [-2, 1, 3]]}}, "run_times": ["r²SCAN relaxation, force constants and local modes, in VASP, in the small cell (96 atoms): 690 s on 16 vCPUs (AMD EPYC).", "HSE06 relaxation and displacements, in VASP, in the small cell (96 atoms): 695 s on 16 vCPUs (AMD EPYC).", "PBEsol relaxation and displacements, in VASP, in the small cell (96 atoms): 164 s on 16 vCPUs (AMD EPYC).", "RPBE relaxation and displacements, in VASP, in the small cell (96 atoms): 83 s on 16 vCPUs (Intel Xeon).", "r²SCAN single point at another spin, in VASP, in the small cell (96 atoms): 124 s on 16 vCPUs (Intel Xeon)."]}